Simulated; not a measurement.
{"series": "Pairs of Ge on a site of Al with a defect on a site of Al in α-Al2O3, at the charge +1", "what_changes": "the partner", "about": "These values are gathered from the members' own records, and the series may have further members that aren't given here. A pair of members is compared in the methods that have both. The methods disagree on it if two put it in opposite orders, each by more than any stated margin, and it's otherwise too close to tell if one is within that margin. Signs are counted likewise. A percentage is null where the mean size is within the margin. Agreement between methods doesn't show that they're right.", "quantities": [{"quantity": "the relaxation volume with the Fermi level tied to the conduction band's edge, in Å³", "methods_and_checks": ["Plane-wave PAW DFT, from supercells' stresses, with each method on its own lattice. Against measurements, and as a share of their mean size, HSE06 missed the volumes of 12 dopants in Si, Ge, GaAs and diamond by 20% on average, the pressure shifts of 16 levels in Si, Ge, GaAs and InP by 19%, and the traceless dipoles of 6 defects in Si and diamond by 26%, with every clear sign right. Most of those levels' shifts are largely the band's own. No other host was checked, and so no oxide or nitride."], "members": [{"member": "C on a site of Al", "HSE06": 8.6, "DD-r²SCAN": 8.0, "r²SCAN": 8.4}, {"member": "Ca on a site of Al", "HSE06": 21.9, "DD-r²SCAN": 21.2, "r²SCAN": 21.6}, {"member": "La on a site of Al", "HSE06": 27.3, "DD-r²SCAN": 26.9, "r²SCAN": 27.6}, {"member": "Mg on a site of Al", "HSE06": 15.0, "DD-r²SCAN": 14.5, "HSEsol": 14.3}, {"member": "Y on a site of Al", "HSE06": 22.2, "DD-r²SCAN": 21.6, "r²SCAN": 22.2}, {"member": "Zn on a site of Al", "HSE06": 14.1, "DD-r²SCAN": 13.3, "r²SCAN": 13.9}], "agreement": {"margin": 0.7, "all methods": {"on_each_member's_sign": {"agree": 6, "disagree": 0}, "on_each_pair's_order": {"agree": 14, "disagree": 0, "too_close_to_tell": 1}}, "DD-r²SCAN against HSE06": {"on_each_member's_sign": {"agree": 6, "disagree": 0}, "on_each_pair's_order": {"agree": 14, "disagree": 0, "too_close_to_tell": 1}, "mean_difference": -0.6, "mean_absolute_difference_as_percent_of_the_mean_size": 3.3, "mean_absolute_difference_in_changes_between_members_as_percent_of_their_mean_size": 2.1}, "r²SCAN against HSE06": {"on_each_member's_sign": {"agree": 5, "disagree": 0}, "on_each_pair's_order": {"agree": 9, "disagree": 0, "too_close_to_tell": 1}, "mean_difference": -0.08, "mean_absolute_difference_as_percent_of_the_mean_size": 1.1, "mean_absolute_difference_in_changes_between_members_as_percent_of_their_mean_size": 3.1}}}]}